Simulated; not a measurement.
{"formula": "Sr6Sn5N2", "space_group": "Pmmn", "property": "plasma frequency and Fermi velocity", "method": {"name": "r²SCAN", "program": "The DFT code and BoltzTraP2 26.3.1", "known_error": "In our tests on 28 metals, its plasma frequencies missed the measured ones by 13% in the median and were mostly too high, most of all in the magnets Fe and FeSn, at 1.7 and 2.6 times the measured."}, "notes": ["BoltzTraP2 interpolated the bands from 153 irreducible k-points. The sums over the Fermi surface are at 300 K, without spin–orbit coupling. The plasma frequency is Drude's, unscreened. All electrons are taken to have one mean free path λ, which isn't calculated. Correlations that make electrons heavier are left out."], "caution": "Some of these results are doubtful; see the notes after them.", "structure": {"origin_choice": 2, "cell": {"a": 4.288, "b": 18.9, "c": 9.549}, "sites": [["Sr", "2a", 0.25, 0.25, 0.2362], ["Sr", "2b", 0.25, 0.75, 0.1653], ["Sr", "4e", 0.25, 0.0679, 0.8813], ["Sr", "4e", 0.25, 0.612, 0.4485], ["Sn", "2a", 0.25, 0.25, 0.5733], ["Sn", "4e", 0.25, 0.053, 0.2756], ["Sn", "4e", 0.25, 0.6228, 0.8653], ["N", "4e", 0.25, 0.1642, 0.7134]], "relaxed_in": "r²SCAN", "starting_structure": "a guess, made by putting other elements into another crystal's structure, and relaxing or resizing it with learned potentials"}, "values": {"plasma_frequency_eV": 1.76, "rms_fermi_velocity_1e5_m_per_s": 5.25, "resistivity_times_mean_free_path_1e-16_ohm_m2": 84.4, "lowest_plasma_frequency_eV": 0.39, "highest_plasma_frequency_eV": 2.94, "resistivity_times_mean_free_path_along_best_axis_1e-16_ohm_m2": 30.0, "resistivity_times_mean_free_path_along_worst_axis_1e-16_ohm_m2": null}, "ground_state": {"method": "r²SCAN", "program": "dft", "energy_above_hull_meV_per_atom": 29, "magnetic_order": "none"}, "notes_on_the_results": {"notes": ["The plasma frequency is 2.94 eV along a, 0.66 along b and 0.39 along c, with a root mean square of 1.76. On their own k-mesh, these sums have 0.13 states per eV and atom at the Fermi level.", "The resistivity times λ is 30.0 × 10⁻¹⁶ Ω m² along a, 597 along b and 1700 along c, with a harmonic mean of 84.4. A product of over 999 isn't given as a value, since it is only rough, and the k-mesh's noise can make it far too low.", "Its free electrons move almost only along one direction. Such a metal often opens a gap by a Peierls distortion, which needs a larger cell or less symmetry than the relaxation allows."]}, "run_times": {"this_property": ["r²SCAN single point with band energies, 5 runs (26 atoms, 72 k-points): from 15 s (bands at 30 k-points) to 3.5 min (bands at 320 k-points) on 16 vCPUs, summing to 7.0 min.", "BoltzTraP2, band interpolation and Boltzmann transport, 3 runs (26 atoms, 7 bands): from 2 s (153 irreducible k-points) to 4 s (64 irreducible k-points) on 4 vCPUs (AMD EPYC), summing to 9 s.", "Together these used 1.9 vCPU-hours."]}}